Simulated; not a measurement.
{"material": "I4/mmm Pa(110) on P-3m1 CaZn₂As₂(0001)", "family": "metals on semiconductors and insulators", "design": {"substrate": "CaZn2As2", "film": "Pa", "fit": 1}, "method": "One abrupt interface between two stoichiometric slabs in vacuum, at 0 K, with the film strained to the substrate. Indices are on the axes of each space group's standard setting. Each crystal was relaxed beforehand in r²SCAN+rVV10 in VASP. The learned potential PET-MAD ranked its faces and endings, and with D3 chose the arrangement, and but for magnetic metals and some other magnets set the film's thinning and inner displacements and each slab's far face, which DFT holds as they are. r²SCAN+rVV10 in our DFT code (PAW, 480 eV, dipole correction) relaxed up to 6 Å on each side of the interface, and the same atoms of each slab alone, for up to three pairs of endings. The values are those of the pair with the highest work of separation less the cost of its two cuts, which is the potential's less what the bare slabs gain in DFT. Band edges are those of the unstrained bulk crystals in HSE06, plus any spin–orbit shift from r²SCAN in VASP, lined up by the atoms' potentials in each slab's middle, and followed to the interface along any field there.", "check_against_measurements": {"summary": "The barriers were compared with published measurements on 249 pairs, whatever face was measured and with a pair's two barriers related by its measured gap, and were 0.45 eV off for electrons and 0.53 for holes (root mean square), with the largest misses on wide gaps. Their differences between two substrates under one metal beat predicting none, though for electrons only narrowly without the gaps of over 5 eV, but those between two metals on one substrate didn't: they were 0.44 eV off against 0.38, though 70% of those measured at 0.2 eV or more had the right sign. The works were compared with those of 62 pairs, mostly from liquid drops on ceramics or glass and then raised by 28% (the median by which the solid metals' calculated surface energies exceed their liquids' measured surface tensions), and were 0.76 J/m² too high on average, most of all on nitrides, SiC and diamond, and their differences were worse than predicting none (1.04 against 0.54 J/m²). The dipole is unchecked. Where two metals' barriers were calculated to differ by 0.65 eV or more, the measured difference was typically a third of that, so a ranking of metals is the calculation's, and may not hold in real contacts. The 25 electron barriers that were calculated at 0.6 eV or less, with 1.5 eV or more for holes, were 0.5 eV too low on average. About a fifth of the library was added after this comparison: most of its magnets, ordered alloys and semimetals, every crystal of over 24 atoms, and those with Pr, Nd or a noble gas. Eleven electron barriers with those metals, seven of them Cr's, were then 0.77 eV off, or 0.43 without Cr on BN, which was 2.2 eV too low. Three more were stopped unfinished.", "properties": {"electron barrier": {"bar": "missed, with an error in a change of substrate of 0.63 eV, against a bar of 0.40 and 1.31 for predicting no change", "least_change_taken_as_resolved": "0.65 eV"}, "hole barrier": {"bar": "missed, with an error in a change of substrate of 0.80 eV, against a bar of 0.40 and 1.71 for predicting no change", "least_change_taken_as_resolved": "0.8 eV"}}, "failed": {"a barrier's change between two metals on one substrate": "an error of 0.44 eV, against a bar of 0.40 and 0.38 for predicting no change", "work of separation": "an error in a change of 1.04 J/m², against a bar of 0.45 and 0.54 for predicting no change"}}, "known_limit": "Against measurements of liquid metals on crystals with a gap, this method's works of separation did worse than predicting no change. They are those of ideal, clean faces, and can be many times the measured ones, above all on diamond, SiC and nitrides.", "warnings": ["Nothing tests how far the two crystals would react in time, or whether this interface could be grown. Other faces, endings or oxygen contents can give very different values."], "caution": "Some of these results are doubtful; see the notes after them.", "substrate": {"formula": "CaZn2As2", "space_group": "P-3m1", "lattice_lengths_A": [4.134, 4.134, 6.963], "face": "(0001)", "cells_in_the_ending": 1, "outer_planes_before_relaxing": "Zn, As at 0.8 Å, Ca at 2.6 Å", "on_the_relaxed_bare_face": "each element's outermost atom lies at a depth of 0.0 Å for Zn, 0.4 Å for As and 2.3 Å for Ca", "hse06_gap_eV": 1.21, "r2scan_rvv10_gap_without_spin_orbit_coupling_eV": 0.89, "spin_orbit_coupling_included": true, "bare_ionisation_energy_eV": 4.57, "bare_electron_affinity_eV": 3.36}, "film": {"formula": "Pa", "space_group": "I4/mmm", "lattice_lengths_A": [3.911, 3.911, 3.18], "face": "(110)", "cells_in_the_ending": 1, "outer_planes_before_relaxing": "Pa, Pa at 2.8 Å", "note": "The lattice lengths are the unstrained crystal's, and the bare levels the strained film's.", "bare_work_function_eV": 3.74}, "fit": "7 cells of Pa(110) on 4 of CaZn₂As₂(0001), with [1-1-2] along [11-20], in 59.2 Å² and 115 atoms; the film is strained by −1.8% and −2.1% in the plane and +2.7% along its normal", "values": {"electron_barrier_eV": 0.6, "hole_barrier_eV": 0.61, "work_of_separation_J_per_m2": 1.86, "shortest_distance_across_A": 2.9, "interface_dipole_eV": -0.23}, "standard_errors": {}, "definitions": {"electron_barrier_eV": "The substrate's conduction edge less the Fermi level.", "hole_barrier_eV": "The Fermi level less the substrate's valence edge.", "work_of_separation_J_per_m2": "The energy to part the interface into two relaxed slabs, with the film still strained.", "shortest_distance_across_A": "The shortest distance between an atom of the substrate and one of the film.", "interface_dipole_eV": "How far joining raises the film's levels against the substrate's, from where a common vacuum level puts them."}, "search": ["the learned potential PET-MAD, with D3's dispersion, relaxed 32 placings, and has a work of separation of 2.26 J/m² for this one", "CaZn₂As₂ ends, before relaxing and in one cell of its face, in Zn, As at 0.8 Å, Ca at 2.6 Å"], "other_endings": [], "bonding": "shortest distance across 2.90 Å (Pa–Zn, the film's atom first); contacts within 1.17 times their covalent radii and 0.7 Å of both atoms' shortest: Pa–Zn 20.3 per nm² at 2.90–3.25 Å, Pa–As 11.8 per nm² at 3.17–3.50 Å", "structure": {"cell_A": [[8.267, 0.0, 0.0], [-4.134, 7.16, 0.0], [0.0, 0.0, 53.76]], "symbols": "Zn As Ca As Zn Zn As Ca As Zn Zn As Ca As Zn Zn As Ca As Zn Zn As Ca As Zn Zn As Ca As Zn Zn As Ca As Zn Zn As Ca As Zn Zn As Ca As Zn Zn As Ca As Zn Zn As Ca As Zn Zn As Ca As Zn Zn As Ca As Zn Zn As Ca As Zn Zn As Ca As Zn Zn As Ca As Zn Pa Pa Pa Pa Pa Pa Pa Pa Pa Pa Pa Pa Pa Pa Pa Pa Pa Pa Pa Pa Pa Pa Pa Pa Pa Pa Pa Pa Pa Pa Pa Pa Pa Pa Pa", "substrate_atoms": 80, "positions_from_the_learned_potential_A": [[2.07, 1.19, 7.06], [-0.0, 2.39, 7.43], [0.0, 0.0, 9.37], [2.07, 1.19, 11.17], [0.0, 2.39, 11.94], [2.07, 1.19, 13.75], [0.0, 2.39, 14.52], [0.0, 0.0, 16.33], [2.07, 1.19, 18.13], [0.0, 2.39, 18.9], [2.07, 1.19, 20.71], [0.0, 2.39, 21.49], [0.0, 0.0, 23.29], [2.07, 1.19, 25.09], [0.0, 2.39, 25.86], [2.07, 1.19, 27.68], [-0.0, 2.38, 28.46], [-4.12, 7.15, 30.23], [2.08, 1.12, 32.06], [0.1, 2.41, 32.67], [0.0, 4.77, 7.06], [-2.07, 5.97, 7.43], [-2.06, 3.58, 9.37], [-0.0, 4.77, 11.17], [-2.07, 5.97, 11.94], [0.0, 4.77, 13.75], [-2.07, 5.97, 14.52], [-2.07, 3.58, 16.33], [0.0, 4.77, 18.13], [-2.07, 5.97, 18.9], [0.0, 4.77, 20.71], [-2.07, 5.97, 21.49], [-2.07, 3.58, 23.29], [0.0, 4.77, 25.09], [-2.07, 5.97, 25.86], [0.0, 4.77, 27.68], [-2.07, 5.97, 28.44], [-2.07, 3.6, 30.22], [-0.09, 4.79, 32.08], [-2.06, 5.99, 33.28], [6.2, 1.19, 7.06], [4.13, 2.39, 7.43], [4.14, 0.0, 9.37], [6.2, 1.19, 11.17], [4.13, 2.39, 11.94], [6.2, 1.19, 13.75], [4.13, 2.39, 14.52], [4.13, 0.0, 16.33], [6.2, 1.19, 18.13], [4.13, 2.39, 18.9], [6.2, 1.19, 20.71], [4.13, 2.39, 21.49], [4.13, 0.0, 23.29], [6.2, 1.19, 25.09], [4.13, 2.39, 25.86], [6.2, 1.19, 27.68], [4.13, 2.38, 28.46], [-0.02, 7.15, 30.23], [6.2, 1.19, 32.21], [4.07, 2.44, 32.71], [4.13, 4.77, 7.06], [2.06, 5.97, 7.43], [2.07, 3.58, 9.37], [4.13, 4.77, 11.17], [2.07, 5.97, 11.94], [4.13, 4.77, 13.75], [2.07, 5.97, 14.52], [2.07, 3.58, 16.33], [4.13, 4.77, 18.13], [2.07, 5.97, 18.9], [4.13, 4.77, 20.71], [2.07, 5.97, 21.49], [2.07, 3.58, 23.29], [4.13, 4.77, 25.09], [2.07, 5.97, 25.86], [4.13, 4.77, 27.68], [2.06, 5.97, 28.46], [2.07, 3.58, 30.23], [4.2, 4.83, 32.08], [2.04, 5.86, 32.69], [2.3, 1.52, 46.7], [3.51, 2.52, 43.89], [2.35, 1.49, 41.09], [3.1, 2.4, 38.09], [-2.01, 6.09, 36.26], [1.71, 4.59, 46.7], [2.92, 5.59, 43.89], [1.76, 4.56, 41.09], [2.54, 5.51, 37.96], [1.81, 1.71, 35.04], [5.26, 0.5, 46.7], [6.46, 1.49, 43.89], [5.31, 0.47, 41.09], [6.08, 1.36, 38.23], [0.62, 4.72, 35.07], [4.67, 3.57, 46.7], [-2.4, 4.56, 43.89], [4.71, 3.54, 41.09], [5.41, 4.1, 38.44], [4.67, 0.58, 35.06], [4.08, 6.64, 46.7], [1.15, 0.47, 43.89], [4.12, 6.61, 41.09], [0.66, 0.3, 38.41], [3.88, 4.27, 35.06], [-0.65, 2.55, 46.7], [0.56, 3.54, 43.89], [-0.6, 2.52, 41.09], [0.21, 3.22, 38.06], [7.6, 0.14, 34.94], [-1.24, 5.62, 46.7], [-0.03, 6.61, 43.89], [-1.19, 5.58, 41.09], [-0.25, 6.31, 38.47], [-1.75, 3.05, 34.98]], "relaxed_positions_A": [[2.07, 1.19, 7.06], [-0.0, 2.39, 7.43], [0.0, 0.0, 9.37], [2.07, 1.19, 11.17], [0.0, 2.39, 11.94], [2.07, 1.19, 13.75], [0.0, 2.39, 14.52], [0.0, 0.0, 16.33], [2.07, 1.19, 18.13], [0.0, 2.39, 18.9], [2.07, 1.19, 20.71], [0.0, 2.39, 21.49], [0.0, 0.0, 23.29], [2.07, 1.19, 25.09], [0.0, 2.39, 25.86], [2.07, 1.19, 27.68], [-0.0, 2.38, 28.45], [-4.15, 7.13, 30.24], [2.1, 1.18, 31.8], [0.25, 2.43, 32.71], [0.0, 4.77, 7.06], [-2.07, 5.97, 7.43], [-2.06, 3.58, 9.37], [-0.0, 4.77, 11.17], [-2.07, 5.97, 11.94], [0.0, 4.77, 13.75], [-2.07, 5.97, 14.52], [-2.07, 3.58, 16.33], [0.0, 4.77, 18.13], [-2.07, 5.97, 18.9], [0.0, 4.77, 20.71], [-2.07, 5.97, 21.49], [-2.07, 3.58, 23.29], [0.0, 4.77, 25.09], [-2.07, 5.97, 25.86], [0.0, 4.77, 27.68], [-2.06, 5.96, 28.45], [-2.07, 3.58, 30.32], [-0.1, 4.83, 32.29], [-2.22, 6.11, 32.75], [6.2, 1.19, 7.06], [4.13, 2.39, 7.43], [4.14, 0.0, 9.37], [6.2, 1.19, 11.17], [4.13, 2.39, 11.94], [6.2, 1.19, 13.75], [4.13, 2.39, 14.52], [4.13, 0.0, 16.33], [6.2, 1.19, 18.13], [4.13, 2.39, 18.9], [6.2, 1.19, 20.71], [4.13, 2.39, 21.49], [4.13, 0.0, 23.29], [6.2, 1.19, 25.09], [4.13, 2.39, 25.86], [6.2, 1.19, 27.68], [4.14, 2.39, 28.45], [0.04, 7.15, 30.21], [6.33, 1.23, 32.3], [4.09, 2.19, 32.76], [4.13, 4.77, 7.06], [2.06, 5.97, 7.43], [2.07, 3.58, 9.37], [4.13, 4.77, 11.17], [2.07, 5.97, 11.94], [4.13, 4.77, 13.75], [2.07, 5.97, 14.52], [2.07, 3.58, 16.33], [4.13, 4.77, 18.13], [2.07, 5.97, 18.9], [4.13, 4.77, 20.71], [2.07, 5.97, 21.49], [2.07, 3.58, 23.29], [4.13, 4.77, 25.09], [2.07, 5.97, 25.86], [4.13, 4.77, 27.68], [2.07, 5.96, 28.43], [2.05, 3.62, 30.22], [4.08, 4.68, 32.28], [2.0, 5.98, 32.57], [2.03, 1.24, 46.43], [3.24, 2.24, 43.62], [2.08, 1.21, 40.82], [3.28, 2.17, 38.02], [-1.45, 5.34, 35.49], [1.44, 4.31, 46.43], [2.65, 5.3, 43.62], [1.49, 4.28, 40.82], [2.68, 5.28, 37.98], [2.08, 1.22, 34.98], [4.99, 0.22, 46.43], [6.19, 1.21, 43.62], [5.03, 0.19, 40.82], [6.27, 1.15, 38.03], [1.45, 4.3, 35.08], [4.39, 3.29, 46.43], [-2.67, 4.28, 43.62], [4.44, 3.26, 40.82], [5.64, 4.24, 38.1], [5.06, 0.23, 35.17], [3.8, 6.36, 46.43], [0.88, 0.19, 43.62], [3.85, 6.33, 40.82], [0.9, 0.16, 37.98], [4.46, 3.38, 35.39], [-0.92, 2.26, 46.43], [0.29, 3.26, 43.62], [-0.87, 2.23, 40.82], [0.38, 3.19, 38.0], [7.98, -0.82, 34.97], [-1.51, 5.33, 46.43], [-0.3, 6.33, 43.62], [-1.46, 5.3, 40.82], [-0.24, 6.3, 38.06], [-0.93, 2.2, 35.34]], "largest_force_eV_per_A": 0.273}, "notes_on_the_results": {"warnings": ["Relaxation hadn't settled in the joined cell (0.27 eV/Å)."]}, "run_times": ["structure search with the learned potential PET-MAD and D3 (115 atoms): 306 s on 16 vCPUs (AMD EPYC).", "r²SCAN+rVV10 potentials and edges of a bulk crystal in our DFT code (5 atoms): 8 s on 16 vCPUs (Intel Xeon).", "HSE06 band edges of a bulk crystal in our DFT code (5 atoms): 12 s on 16 vCPUs (Intel Xeon).", "r²SCAN+rVV10 relaxation of a slab in our DFT code, 5 runs (35 to 115 atoms): 600 to 4,483 s each on 16 vCPUs (AMD EPYC, Intel Xeon).", "r²SCAN+rVV10 single point of a slab in our DFT code (115 atoms): 2,834 s on 60 vCPUs (Intel Xeon).", "r²SCAN+rVV10 relaxation of a slab in our DFT code (80 atoms): 93 s on 16 vCPUs (Intel Xeon).", "r²SCAN+rVV10 single point of a slab in our DFT code (80 atoms): 238 s on 16 vCPUs (AMD EPYC).", "r²SCAN+rVV10 single point of a slab in our DFT code (35 atoms): 423 s on 16 vCPUs (AMD EPYC)."]}